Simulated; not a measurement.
{"material": "Fm-3m VN(100) on P-3m1 Ge₂Sb₂Te₅(0001)", "family": "metals on semiconductors and insulators", "design": {"substrate": "Ge2Sb2Te5", "film": "VN", "fit": 1}, "method": "One abrupt interface between two stoichiometric slabs in vacuum, at 0 K, with the film strained to the substrate. Indices are on the axes of each space group's standard setting. Each crystal was relaxed beforehand in r²SCAN+rVV10 in VASP. The learned potential PET-MAD ranked its faces and endings, and with D3 chose the arrangement, and but for magnetic metals and some other magnets set the film's thinning and inner displacements and each slab's far face, which DFT holds as they are. r²SCAN+rVV10 in our DFT code (PAW, 480 eV, dipole correction) relaxed up to 6 Å on each side of the interface, and the same atoms of each slab alone, for up to three pairs of endings. The values are those of the pair with the highest work of separation less the cost of its two cuts, which is the potential's less what the bare slabs gain in DFT. Band edges are those of the unstrained bulk crystals in HSE06, plus any spin–orbit shift from r²SCAN in VASP, lined up by the atoms' potentials in each slab's middle, and followed to the interface along any field there.", "check_against_measurements": {"summary": "The barriers were compared with published measurements on 249 pairs, whatever face was measured and with a pair's two barriers related by its measured gap, and were 0.45 eV off for electrons and 0.53 for holes (root mean square), with the largest misses on wide gaps. Their differences between two substrates under one metal beat predicting none, though for electrons only narrowly without the gaps of over 5 eV, but those between two metals on one substrate didn't: they were 0.44 eV off against 0.38, though 70% of those measured at 0.2 eV or more had the right sign. The works were compared with those of 62 pairs, mostly from liquid drops on ceramics or glass and then raised by 28% (the median by which the solid metals' calculated surface energies exceed their liquids' measured surface tensions), and were 0.76 J/m² too high on average, most of all on nitrides, SiC and diamond, and their differences were worse than predicting none (1.04 against 0.54 J/m²). The dipole is unchecked. Where two metals' barriers were calculated to differ by 0.65 eV or more, the measured difference was typically a third of that, so a ranking of metals is the calculation's, and may not hold in real contacts. The 25 electron barriers that were calculated at 0.6 eV or less, with 1.5 eV or more for holes, were 0.5 eV too low on average. About a fifth of the library was added after this comparison: most of its magnets, ordered alloys and semimetals, every crystal of over 24 atoms, and those with Pr, Nd or a noble gas. Eleven electron barriers with those metals, seven of them Cr's, were then 0.77 eV off, or 0.43 without Cr on BN, which was 2.2 eV too low. Three more were stopped unfinished.", "properties": {"electron barrier": {"bar": "missed, with an error in a change of substrate of 0.63 eV, against a bar of 0.40 and 1.31 for predicting no change", "least_change_taken_as_resolved": "0.65 eV"}, "hole barrier": {"bar": "missed, with an error in a change of substrate of 0.80 eV, against a bar of 0.40 and 1.71 for predicting no change", "least_change_taken_as_resolved": "0.8 eV"}}, "failed": {"a barrier's change between two metals on one substrate": "an error of 0.44 eV, against a bar of 0.40 and 0.38 for predicting no change", "work of separation": "an error in a change of 1.04 J/m², against a bar of 0.45 and 0.54 for predicting no change"}}, "known_limit": "Against measurements of liquid metals on crystals with a gap, this method's works of separation did worse than predicting no change. They are those of ideal, clean faces, and can be many times the measured ones, above all on diamond, SiC and nitrides.", "warnings": ["Spin–orbit coupling may close or invert Ge₂Sb₂Te₅'s gap, which these edges don't allow for, so they may be out by a few tenths of an eV.", "VN is taken to have no magnetic order, and so has no spin here, whether or not r²SCAN would give it a moment.", "Ge₂Sb₂Te₅ is a small ordered cell, which stands for a crystal whose mixed atoms are usually disordered. Its gap and band edges may differ from a random one's by a few tenths of an eV.", "Nothing tests how far the two crystals would react in time, or whether this interface could be grown. Other faces, endings or oxygen contents can give very different values."], "caution": "Some of these results are doubtful; see the notes after them.", "substrate": {"formula": "Ge2Sb2Te5", "space_group": "P-3m1", "lattice_lengths_A": [4.243, 4.243, 17.33], "face": "(0001)", "cells_in_the_ending": 1, "outer_planes_before_relaxing": "Te, Sb at 1.7 Å", "on_the_relaxed_bare_face": "each element's outermost atom lies at a depth of 0.0 Å for Te, 1.7 Å for Sb and 5.4 Å for Ge", "hse06_gap_eV": 0.33, "r2scan_rvv10_gap_without_spin_orbit_coupling_eV": 0.37, "spin_orbit_coupling_included": true, "bare_ionisation_energy_eV": 4.69, "bare_electron_affinity_eV": 4.35}, "film": {"formula": "VN", "space_group": "Fm-3m", "lattice_lengths_A": [4.099, 4.099, 4.099], "face": "(100)", "cells_in_the_ending": 1, "outer_planes_before_relaxing": "VN, VN at 2.0 Å", "on_the_relaxed_bare_face": "each element's outermost atom lies at a depth of 0.0 Å for N and 0.3 Å for V", "note": "The lattice lengths are the unstrained crystal's, and the bare levels the strained film's.", "bare_work_function_eV": 3.66}, "fit": "9 cells of VN(100) on 5 of Ge₂Sb₂Te₅(0001), with [001] along [11-20], in 78.0 Å² and 198 atoms; the film is strained by +3.5% and −0.4% in the plane and −0.6% along its normal", "values": {"electron_barrier_eV": -0.17, "hole_barrier_eV": 0.5, "work_of_separation_J_per_m2": 0.51, "shortest_distance_across_A": 3.09, "interface_dipole_eV": -0.52}, "standard_errors": {"electron_barrier_eV": 0.2, "hole_barrier_eV": 0.2, "interface_dipole_eV": 0.2}, "definitions": {"electron_barrier_eV": "The substrate's conduction edge less the Fermi level.", "hole_barrier_eV": "The Fermi level less the substrate's valence edge.", "work_of_separation_J_per_m2": "The energy to part the interface into two relaxed slabs, with the film still strained.", "shortest_distance_across_A": "The shortest distance between an atom of the substrate and one of the film.", "interface_dipole_eV": "How far joining raises the film's levels against the substrate's, from where a common vacuum level puts them.", "standard_errors": "Rough allowances for tied endings, a field in a slab, charge in r²SCAN's bands or a semimetal's gap on the k-mesh. They aren't statistical, and leave out the method's own error."}, "search": ["the learned potential PET-MAD, with D3's dispersion, relaxed 32 placings, and has a work of separation of 0.80 J/m² for this one", "Ge₂Sb₂Te₅ ends, before relaxing and in one cell of its face, in Te, Sb at 1.7 Å", "VN ends, before relaxing and in one cell of its face, in VN, VN at 2.0 Å"], "other_endings": [], "bonding": "shortest distance across 3.09 Å (N–Te, the film's atom first); contacts within 1.17 times their covalent radii and 0.7 Å of both atoms' shortest: V–Te 3.8 per nm² at 3.09–3.22 Å", "structure": {"cell_A": [[4.243, 0.0, 0.0], [-2.122, 18.374, 0.0], [0.0, 0.0, 60.48]], "symbols": "Te Sb Te Ge Te Ge Te Sb Te Te Sb Te Ge Te Ge Te Sb Te Te Sb Te Ge Te Ge Te Sb Te Te Sb Te Ge Te Ge Te Sb Te Te Sb Te Ge Te Ge Te Sb Te Te Sb Te Ge Te Ge Te Sb Te Te Sb Te Ge Te Ge Te Sb Te Te Sb Te Ge Te Ge Te Sb Te Te Sb Te Ge Te Ge Te Sb Te Te Sb Te Ge Te Ge Te Sb Te V N V N V N V N V N V N V N V N V N V N V N V N V N V N V N V N V N V N V N V N V N V N V N V N V N V N V N V N V N V N V N V N V N V N V N V N V N V N V N V N V N V N V N V N V N V N V N V N V N V N V N V N V N V N", "substrate_atoms": 90, "positions_from_the_learned_potential_A": [[2.12, 1.23, 7.92], [0.01, 0.0, 9.63], [0.0, 2.45, 11.64], [2.12, 1.22, 13.3], [0.0, 0.0, 15.02], [0.0, 2.45, 16.74], [2.12, 1.22, 18.4], [0.0, 0.0, 20.43], [0.0, 2.45, 22.13], [2.12, 1.22, 25.24], [0.0, 0.0, 26.94], [0.0, 2.45, 28.97], [2.12, 1.22, 30.63], [0.0, 0.0, 32.35], [0.0, 2.45, 34.07], [2.12, 1.24, 35.74], [4.22, 0.02, 37.72], [-0.02, 2.45, 39.49], [0.0, 4.9, 7.92], [2.13, 3.68, 9.63], [2.12, 6.13, 11.64], [0.0, 4.9, 13.3], [2.12, 3.67, 15.02], [2.12, 6.12, 16.74], [0.0, 4.9, 18.4], [2.12, 3.67, 20.43], [2.12, 6.12, 22.13], [0.0, 4.9, 25.24], [2.12, 3.67, 26.94], [2.12, 6.12, 28.97], [0.0, 4.9, 30.63], [2.12, 3.67, 32.35], [2.12, 6.12, 34.07], [-0.01, 4.91, 35.8], [2.13, 3.68, 37.73], [2.13, 6.1, 39.44], [2.12, 8.58, 7.92], [0.01, 7.35, 9.63], [0.0, 9.8, 11.64], [2.12, 8.57, 13.3], [0.0, 7.35, 15.02], [0.0, 9.8, 16.74], [2.12, 8.57, 18.4], [0.0, 7.35, 20.43], [0.0, 9.8, 22.13], [2.12, 8.57, 25.24], [0.0, 7.35, 26.94], [0.0, 9.8, 28.97], [2.12, 8.57, 30.63], [0.0, 7.35, 32.35], [0.0, 9.8, 34.07], [2.13, 8.55, 35.76], [-0.02, 7.31, 37.69], [-0.01, 9.86, 39.51], [0.0, 12.25, 7.92], [2.13, 11.03, 9.63], [2.12, 13.48, 11.64], [0.0, 12.25, 13.3], [2.12, 11.02, 15.02], [2.12, 13.47, 16.74], [0.0, 12.25, 18.4], [2.12, 11.02, 20.43], [2.12, 13.47, 22.13], [0.0, 12.25, 25.24], [2.12, 11.02, 26.94], [2.12, 13.47, 28.97], [0.0, 12.25, 30.63], [2.12, 11.02, 32.35], [2.12, 13.47, 34.07], [-0.01, 12.29, 35.82], [2.13, 11.03, 37.78], [2.13, 13.33, 39.55], [2.12, 15.93, 7.92], [0.01, 14.7, 9.63], [0.0, 17.15, 11.64], [2.12, 15.92, 13.3], [0.0, 14.7, 15.02], [0.0, 17.15, 16.74], [2.12, 15.92, 18.4], [0.0, 14.7, 20.43], [0.0, 17.15, 22.13], [2.12, 15.92, 25.24], [0.0, 14.7, 26.94], [0.0, 17.15, 28.97], [2.12, 15.92, 30.63], [0.0, 14.7, 32.35], [0.0, 17.15, 34.07], [2.12, 15.89, 35.85], [-0.01, 14.65, 37.77], [-0.01, 17.3, 39.47], [2.05, 2.23, 52.33], [2.06, 0.19, 52.56], [-0.05, 2.23, 50.53], [2.07, 2.23, 50.44], [2.06, 2.23, 48.41], [-0.07, 2.23, 48.41], [0.17, 2.15, 46.5], [2.18, 2.3, 46.38], [2.26, 2.22, 44.26], [0.06, 2.23, 44.38], [-0.16, 2.26, 42.38], [2.09, 2.25, 42.27], [2.05, 6.31, 52.33], [2.06, 4.27, 52.56], [-0.05, 6.31, 50.53], [2.07, 6.31, 50.44], [2.06, 6.31, 48.41], [-0.07, 6.31, 48.41], [-0.2, 6.3, 46.43], [1.97, 6.36, 46.43], [2.24, 6.29, 44.42], [0.05, 6.29, 44.41], [-0.17, 6.32, 42.53], [2.09, 6.33, 42.44], [-0.07, 4.27, 52.33], [-0.06, 2.23, 52.56], [2.08, 4.27, 50.53], [-0.05, 4.27, 50.44], [-0.07, 4.27, 48.41], [2.06, 4.27, 48.41], [2.27, 4.39, 46.42], [0.03, 4.26, 46.41], [-0.14, 4.22, 44.34], [2.05, 4.26, 44.39], [2.24, 4.29, 42.5], [-0.01, 4.32, 42.33], [2.05, 10.4, 52.33], [2.06, 8.36, 52.56], [-0.05, 10.39, 50.53], [2.07, 10.39, 50.44], [2.06, 10.4, 48.41], [-0.07, 10.4, 48.41], [-0.19, 10.45, 46.4], [1.99, 10.38, 46.38], [2.23, 10.43, 44.31], [0.05, 10.36, 44.36], [-0.17, 10.37, 42.4], [2.08, 10.39, 42.28], [-0.07, 8.36, 52.33], [-0.06, 6.31, 52.56], [2.08, 8.35, 50.53], [-0.05, 8.35, 50.44], [-0.07, 8.36, 48.41], [2.06, 8.36, 48.41], [2.22, 8.38, 46.46], [-0.01, 8.37, 46.41], [-0.15, 8.34, 44.34], [2.04, 8.36, 44.39], [2.23, 8.37, 42.52], [-0.01, 8.31, 42.34], [2.05, 14.48, 52.33], [2.06, 12.44, 52.56], [-0.05, 14.48, 50.53], [2.07, 14.48, 50.44], [2.06, 14.48, 48.41], [-0.07, 14.48, 48.41], [0.13, 14.59, 46.42], [2.16, 14.43, 46.43], [1.92, 14.59, 44.42], [-0.12, 14.45, 44.42], [0.07, 14.57, 42.57], [2.08, 14.53, 42.42], [-0.07, 12.44, 52.33], [-0.06, 10.4, 52.56], [2.08, 12.43, 50.53], [-0.05, 12.44, 50.44], [-0.07, 12.44, 48.41], [2.06, 12.44, 48.41], [2.26, 12.33, 46.43], [0.02, 12.47, 46.41], [-0.19, 12.32, 44.35], [2.02, 12.47, 44.38], [2.23, 12.37, 42.47], [-0.05, 12.46, 42.35], [4.17, 0.19, 52.33], [2.06, 16.52, 52.56], [2.08, 0.19, 50.53], [4.19, 0.19, 50.44], [4.18, 0.19, 48.41], [2.06, 0.19, 48.41], [1.89, 0.33, 46.49], [4.1, 0.17, 46.39], [4.07, 0.27, 44.28], [2.03, 0.2, 44.39], [2.22, 0.22, 42.45], [-0.02, 0.2, 42.29], [-0.07, 16.52, 52.33], [-0.06, 14.48, 52.56], [2.08, 16.52, 50.53], [-0.05, 16.52, 50.44], [-0.07, 16.52, 48.41], [2.06, 16.52, 48.41], [1.9, 16.44, 46.41], [-0.15, 16.59, 46.43], [0.1, 16.51, 44.42], [2.15, 16.58, 44.4], [1.93, 16.55, 42.53], [-0.06, 16.53, 42.41]], "relaxed_positions_A": [[2.12, 1.23, 7.92], [0.01, 0.0, 9.63], [0.0, 2.45, 11.64], [2.12, 1.22, 13.3], [0.0, 0.0, 15.02], [0.0, 2.45, 16.74], [2.12, 1.22, 18.4], [0.0, 0.0, 20.43], [0.0, 2.45, 22.13], [2.12, 1.22, 25.24], [0.0, 0.0, 26.94], [0.0, 2.45, 28.97], [2.12, 1.22, 30.63], [0.0, 0.0, 32.35], [0.0, 2.45, 34.07], [2.13, 1.21, 35.72], [4.23, -0.0, 37.72], [-0.02, 2.41, 39.5], [0.0, 4.9, 7.92], [2.13, 3.68, 9.63], [2.12, 6.13, 11.64], [0.0, 4.9, 13.3], [2.12, 3.67, 15.02], [2.12, 6.12, 16.74], [0.0, 4.9, 18.4], [2.12, 3.67, 20.43], [2.12, 6.12, 22.13], [0.0, 4.9, 25.24], [2.12, 3.67, 26.94], [2.12, 6.12, 28.97], [0.0, 4.9, 30.63], [2.12, 3.67, 32.35], [2.12, 6.12, 34.07], [-0.01, 4.9, 35.79], [2.14, 3.67, 37.79], [2.13, 6.08, 39.46], [2.12, 8.58, 7.92], [0.01, 7.35, 9.63], [0.0, 9.8, 11.64], [2.12, 8.57, 13.3], [0.0, 7.35, 15.02], [0.0, 9.8, 16.74], [2.12, 8.57, 18.4], [0.0, 7.35, 20.43], [0.0, 9.8, 22.13], [2.12, 8.57, 25.24], [0.0, 7.35, 26.94], [0.0, 9.8, 28.97], [2.12, 8.57, 30.63], [0.0, 7.35, 32.35], [0.0, 9.8, 34.07], [2.12, 8.55, 35.74], [-0.01, 7.32, 37.7], [-0.02, 9.84, 39.5], [0.0, 12.25, 7.92], [2.13, 11.03, 9.63], [2.12, 13.48, 11.64], [0.0, 12.25, 13.3], [2.12, 11.02, 15.02], [2.12, 13.47, 16.74], [0.0, 12.25, 18.4], [2.12, 11.02, 20.43], [2.12, 13.47, 22.13], [0.0, 12.25, 25.24], [2.12, 11.02, 26.94], [2.12, 13.47, 28.97], [0.0, 12.25, 30.63], [2.12, 11.02, 32.35], [2.12, 13.47, 34.07], [-0.01, 12.25, 35.75], [2.12, 11.05, 37.8], [2.12, 13.4, 39.53], [2.12, 15.93, 7.92], [0.01, 14.7, 9.63], [0.0, 17.15, 11.64], [2.12, 15.92, 13.3], [0.0, 14.7, 15.02], [0.0, 17.15, 16.74], [2.12, 15.92, 18.4], [0.0, 14.7, 20.43], [0.0, 17.15, 22.13], [2.12, 15.92, 25.24], [0.0, 14.7, 26.94], [0.0, 17.15, 28.97], [2.12, 15.92, 30.63], [0.0, 14.7, 32.35], [0.0, 17.15, 34.07], [2.12, 15.89, 35.79], [-0.0, 14.68, 37.75], [0.02, 17.18, 39.44], [2.09, 2.34, 52.46], [2.09, 0.3, 52.69], [-0.01, 2.34, 50.66], [2.11, 2.34, 50.57], [2.09, 2.34, 48.55], [-0.03, 2.34, 48.55], [0.21, 2.23, 46.61], [2.23, 2.41, 46.51], [2.32, 2.37, 44.4], [0.12, 2.36, 44.54], [-0.19, 2.32, 42.59], [2.03, 2.31, 42.36], [2.09, 6.42, 52.46], [2.09, 4.38, 52.69], [-0.01, 6.42, 50.66], [2.11, 6.42, 50.57], [2.09, 6.42, 48.55], [-0.03, 6.42, 48.55], [-0.19, 6.34, 46.56], [2.0, 6.46, 46.55], [2.27, 6.46, 44.54], [0.09, 6.37, 44.54], [-0.14, 6.44, 42.65], [2.14, 6.42, 42.53], [-0.03, 4.38, 52.46], [-0.03, 2.34, 52.69], [2.11, 4.38, 50.66], [-0.01, 4.38, 50.57], [-0.03, 4.38, 48.55], [2.09, 4.38, 48.55], [2.3, 4.48, 46.55], [0.1, 4.34, 46.55], [-0.09, 4.33, 44.53], [2.09, 4.4, 44.51], [2.18, 4.26, 42.62], [-0.02, 4.39, 42.45], [2.09, 10.51, 52.46], [2.09, 8.46, 52.69], [-0.01, 10.5, 50.66], [2.11, 10.5, 50.57], [2.09, 10.51, 48.55], [-0.03, 10.51, 48.55], [-0.19, 10.56, 46.57], [2.01, 10.46, 46.51], [2.22, 10.59, 44.43], [0.03, 10.43, 44.51], [-0.16, 10.36, 42.58], [2.04, 10.5, 42.38], [-0.03, 8.47, 52.46], [-0.03, 6.42, 52.69], [2.11, 8.46, 50.66], [-0.01, 8.46, 50.57], [-0.03, 8.46, 48.55], [2.09, 8.46, 48.55], [2.2, 8.47, 46.57], [-0.04, 8.45, 46.54], [-0.13, 8.38, 44.46], [2.04, 8.5, 44.5], [2.23, 8.52, 42.63], [0.02, 8.39, 42.39], [2.09, 14.59, 52.46], [2.09, 12.55, 52.69], [-0.01, 14.59, 50.66], [2.11, 14.59, 50.57], [2.09, 14.59, 48.55], [-0.03, 14.59, 48.55], [0.14, 14.68, 46.53], [2.19, 14.52, 46.57], [1.92, 14.69, 44.58], [-0.14, 14.54, 44.55], [0.01, 14.72, 42.68], [2.02, 14.63, 42.52], [-0.03, 12.55, 52.46], [-0.03, 10.51, 52.69], [2.11, 12.54, 50.66], [-0.01, 12.54, 50.57], [-0.03, 12.55, 48.55], [2.09, 12.55, 48.55], [2.26, 12.44, 46.55], [0.06, 12.58, 46.55], [-0.21, 12.42, 44.54], [1.99, 12.6, 44.51], [2.18, 12.45, 42.6], [-0.12, 12.53, 42.5], [4.21, 0.3, 52.46], [2.09, 16.63, 52.69], [2.11, 0.29, 50.66], [4.23, 0.3, 50.57], [4.21, 0.3, 48.55], [2.09, 0.3, 48.55], [1.9, 0.44, 46.6], [4.11, 0.25, 46.55], [4.2, 0.38, 44.51], [2.1, 0.31, 44.52], [2.12, 0.33, 42.62], [-0.06, 0.29, 42.42], [-0.03, 16.63, 52.46], [-0.03, 14.59, 52.69], [2.11, 16.63, 50.66], [-0.01, 16.63, 50.57], [-0.03, 16.63, 48.55], [2.09, 16.63, 48.55], [1.92, 16.52, 46.56], [-0.11, 16.69, 46.54], [0.11, 16.57, 44.51], [2.17, 16.69, 44.55], [1.93, 16.67, 42.67], [-0.1, 16.67, 42.49]], "largest_force_eV_per_A": 0.064}, "notes_on_the_results": {"warnings": ["The Fermi level has reached r²SCAN's own conduction band, whose carriers hold it back, so the barriers are less sure. The edges are read just behind the relaxed atoms.", "A negative barrier's size isn't reliable, since the edges were corrected after the charge had settled, and the k-mesh misses the band's extremum. It means that there is little or no barrier, and that the other is about the gap."]}, "run_times": ["structure search with the learned potential PET-MAD and D3 (198 atoms): 399 s on 16 vCPUs (Intel Xeon).", "r²SCAN+rVV10 potentials and edges of a bulk crystal in our DFT code (9 atoms): 9 s on 16 vCPUs (AMD EPYC).", "HSE06 band edges of a bulk crystal in our DFT code (9 atoms): 17 s on 16 vCPUs (AMD EPYC).", "r²SCAN+rVV10 relaxation of a slab in our DFT code, 4 runs (90 to 198 atoms): 312 to 3,073 s each on 16 vCPUs (AMD EPYC, Intel Xeon).", "r²SCAN+rVV10 single point of a slab in our DFT code (198 atoms): 453 s on 60 vCPUs (Intel Xeon).", "r²SCAN+rVV10 single point of a slab in our DFT code, 2 runs (90 to 108 atoms): 95 to 141 s each on 16 vCPUs (AMD EPYC, Intel Xeon)."]}